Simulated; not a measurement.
{"material": "amorphous Ge₂₈Te₇₂", "family": "chalcogenide glasses", "design": {"Ge": 28, "As": 0, "Sb": 0, "Si": 0, "Ga": 0, "chalcogens": {"Te": 100}}, "nominal_atomic_percent": {"Ge": 28, "Te": 72.0}, "method": "One small cell of this glass, which a learned potential quenched from the melt. r²SCAN-D3 in the DFT code relaxed the atoms without spin, in a cell whose volume the potential had set, and HSE06 was run on the result. A gap lies between a cell's highest filled and lowest empty levels at Γ. The gap without tail states leaves about four orbitals per hundred atoms out of each band. The formation energy is from the elements' crystals, with no correction. The quench is many orders of magnitude faster than any real melt's, and the glass has no hydrogen or pores, so a deposited film may be denser or lighter. This composition may crystallise or unmix when it is really melted. In tests r²SCAN-D3 lowered the potential's resting cells by 20 to 75 meV/atom, so the potential's structures are approximate.", "check_against_measurements": "None of these values has been checked against measurements.", "atoms_in_the_cell": {"Ge": 22, "Te": 57}, "shows_crystalline_order": false, "formation_energy_ev_per_atom": 0.054, "r2scan_gap_ev": 0.487, "r2scan_gap_without_tail_states_ev": 0.982, "hse06_gap_ev": 0.773, "hse06_gap_without_tail_states_ev": 1.309, "relaxation": {"converged": true, "steps": 15, "energy_change_ev": -2.835, "largest_force_left_ev_per_angstrom": 0.039}, "structure_from_the_learned_potential": {"cubic_cell_side_angstrom": 14.041, "positions_angstrom": {"Ge": [[1.671, 2.024, 4.264], [4.631, 9.206, 4.82], [7.799, 6.248, 10.545], [4.435, 2.024, 1.588], [9.996, 12.381, 2.338], [4.594, 5.154, 3.695], [11.713, 11.401, 7.735], [12.557, 3.572, 3.73], [9.416, 5.163, 4.194], [0.501, 9.887, 13.874], [12.554, 0.138, 5.36], [0.339, 0.404, 1.495], [5.05, 7.272, 7.96], [9.152, 9.847, 10.079], [1.27, 9.256, 8.535], [11.784, 8.941, 1.397], [2.494, 7.989, 5.173], [7.458, 3.153, 12.976], [5.766, 2.59, 9.706], [3.114, 0.918, 12.218], [9.115, 10.794, 13.338], [9.146, 1.363, 4.274]], "Te": [[1.533, 5.369, 10.792], [13.282, 5.812, 9.378], [4.439, 3.179, 11.892], [2.14, 1.561, 8.121], [6.745, 1.213, 0.728], [2.989, 13.961, 0.652], [0.505, 2.992, 6.401], [7.687, 3.379, 3.465], [4.487, 9.954, 13.786], [5.758, 9.636, 7.133], [12.682, 9.077, 8.59], [13.164, 13.411, 8.65], [10.78, 4.366, 6.312], [9.409, 13.299, 13.866], [7.139, 10.345, 11.688], [9.004, 6.861, 12.819], [5.279, 6.942, 10.551], [11.096, 5.373, 2.09], [0.858, 5.772, 13.46], [6.99, 5.534, 0.137], [6.335, 5.396, 6.613], [0.718, 3.087, 1.997], [9.216, 7.56, 8.805], [4.296, 2.016, 4.232], [8.146, 3.677, 9.96], [12.968, 7.822, 13.082], [2.02, 5.928, 3.73], [11.053, 0.388, 10.11], [5.94, 11.346, 1.685], [6.316, 0.055, 9.597], [12.053, 3.071, 9.699], [9.839, 1.759, 6.755], [11.635, 11.63, 5.125], [2.474, 8.837, 1.252], [12.561, 7.462, 3.405], [0.975, 13.538, 4.208], [9.181, 11.741, 8.312], [8.216, 7.394, 4.888], [1.824, 11.202, 6.884], [11.427, 1.144, 2.905], [4.352, 3.441, 7.689], [9.175, 9.566, 1.662], [13.087, 11.229, 1.538], [2.539, 9.343, 10.835], [5.978, 7.665, 3.094], [4.14, 11.551, 3.761], [10.088, 2.648, 13.679], [0.7, 1.819, 11.726], [4.073, 4.589, 1.019], [11.452, 4.392, 12.101], [0.523, 9.649, 4.934], [2.361, 6.924, 7.595], [13.085, 0.144, 13.089], [7.913, 13.183, 3.892], [3.915, 13.132, 10.522], [11.137, 10.256, 11.782], [1.02, 11.435, 11.82]]}}, "structure_relaxed_by_dft": {"cubic_cell_side_angstrom": 14.041, "positions_angstrom": {"Ge": [[1.659, 1.941, 4.108], [4.697, 9.182, 5.036], [7.741, 6.443, 10.767], [4.571, 1.858, 1.657], [10.028, 12.071, 2.561], [4.792, 4.928, 3.909], [11.863, 11.44, 7.722], [12.484, 3.634, 4.058], [9.048, 5.129, 4.214], [0.492, 9.85, 13.531], [12.754, 0.062, 5.311], [0.584, 0.494, 1.161], [4.938, 7.473, 8.349], [9.197, 9.957, 10.101], [1.253, 9.481, 8.644], [11.662, 8.476, 1.345], [2.526, 8.029, 5.275], [7.509, 3.0, 12.986], [5.688, 2.919, 9.664], [3.0, 1.004, 12.092], [9.275, 10.9, 13.339], [9.017, 1.221, 4.312]], "Te": [[1.638, 4.838, 10.375], [13.364, 5.388, 8.979], [4.345, 3.267, 11.916], [2.095, 1.221, 7.956], [6.881, 0.979, 0.915], [3.181, 13.897, 0.499], [0.624, 2.939, 6.284], [7.789, 3.099, 2.899], [4.732, 9.572, 13.823], [5.66, 9.782, 7.359], [12.678, 9.085, 8.667], [13.032, 13.581, 8.795], [10.609, 4.259, 6.278], [9.592, 13.309, 0.101], [7.25, 10.701, 11.67], [9.028, 6.929, 12.967], [5.184, 7.013, 10.947], [11.031, 5.383, 2.4], [1.344, 5.872, 12.986], [6.848, 5.464, 0.204], [6.062, 5.656, 6.903], [0.726, 3.057, 1.896], [8.967, 7.683, 8.855], [4.272, 1.747, 4.257], [8.104, 3.942, 9.984], [13.402, 7.681, 12.472], [2.331, 6.057, 3.685], [11.021, 0.13, 10.622], [5.885, 11.372, 1.776], [6.45, 0.432, 9.979], [12.085, 2.828, 9.665], [9.423, 1.822, 6.805], [11.777, 11.586, 5.117], [2.408, 8.991, 1.053], [12.155, 7.486, 3.929], [0.895, 13.478, 3.716], [9.284, 11.549, 8.061], [8.503, 7.709, 4.615], [1.618, 11.337, 6.816], [11.408, 1.235, 3.177], [4.22, 3.518, 7.571], [9.075, 9.593, 1.601], [12.873, 10.88, 1.197], [2.732, 9.75, 10.757], [6.004, 7.6, 3.341], [4.148, 11.469, 3.814], [10.19, 3.048, 13.699], [0.539, 1.904, 11.873], [4.17, 4.391, 1.166], [11.004, 4.673, 11.63], [0.512, 9.646, 4.904], [2.286, 7.134, 7.758], [12.902, 14.002, 13.018], [7.93, 12.932, 4.126], [3.931, 13.451, 10.2], [11.242, 10.239, 11.737], [1.034, 11.742, 11.807]]}}, "run_times": ["a learned potential's quench at 0.5 K/ps in LAMMPS, 4 melts to a run, 4 runs (400 atoms): 4,784 to 4,905 s each on 4 vCPUs (AMD EPYC).", "a learned potential's quench of 6 small cells in LAMMPS (79 atoms): 164 s on 4 vCPUs (AMD EPYC).", "r²SCAN-D3 relaxation, 6 runs (79 to 81 atoms): 279 to 369 s each on 16 vCPUs (Intel Xeon).", "r²SCAN-D3 single point, 6 runs (79 to 81 atoms): 12 to 25 s each on 16 vCPUs (AMD EPYC, Intel Xeon).", "HSE06 single point, 6 runs (79 to 81 atoms): 42 to 66 s each on 16 vCPUs (Intel Xeon)."]}